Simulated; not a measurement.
{"formula": "La2CuIrO6", "space_group": "P2_1/m", "property": "orbital make-up of the electronic states", "method": {"name": "r²SCAN+U (U = 3 eV on Cu), with Löwdin's projections of the states", "program": "our DFT code", "known_error": "In our tests on eleven compounds of Cr to Ni, VASP's U, which acts on other orbitals than our DFT code's, gave the d states 1 to 9 points more of the valence edge, in one made the lowest empty state another band's, and moved the d states' centre up by up to 0.4 eV and the anion's p down by up to 0.6 in the five where those were compared, while another choice of orbitals often changes a share by 10 to 60% of itself."}, "notes": ["Our DFT code projects the states on free atoms' orbitals, made orthogonal by Löwdin's method, and our own script averages over energy, so counts and shares are approximate.", "A shell's centre is the mean energy of the middle 80% of its filled states, over all its element's atoms, and its marks are the means around their 10% and 90% points. Its count includes its share of the bonds, so a formally empty shell has one too.", "What a shell has below the lowest energy that is counted, as in the 2s bands of N, O and F, is left out, so its count can be short.", "Energies are from the Fermi level, and states are counted down to −12 eV. A shell may have gaps between its marks, so its centre is a mean and needn't be a level. Weight in a distant band can pull a mark far out, and the centre too.", "The U lowers the filled states of the shell that it acts on and raises the empty ones, so these figures depend on its size.", "Densities of states are of both spins, and are converged to about 5%, except beside narrow peaks and in dips. Those at the Fermi level are averaged over about 0.1 eV, so beside a steep edge they take in its tail.", "The rest of the states lies in shells that aren't named, such as most elements' outer s, or in no orbital, as between the atoms. Most metals' empty p shells aren't projected on, so their neighbours' counts and shares take in part of that weight.", "The d shell of La is wide enough to take in part of the neighbours' states, so its weight in the filled states and at the Fermi level can be too high.", "The f shell of La is empty in the free atom, so its count is mixed in from other states, and its weight in the filled states and at the Fermi level depends much on the projection.", "These states are calculated without spin–orbit coupling, which would split Ir 5d.", "The remaining notes are on the crystal's structure and ground state.", "The magnetic orders were compared without spin–orbit coupling, which is strong on Ir, and can change which is lowest.", "r²SCAN+U can choose the wrong magnetic order, or give one to a crystal that really has none."], "caution": "The crystal's structure or ground state is in some doubt; see the notes after the results.", "values": {"filled_shells": {"La 5d": {"electrons_per_atom": 1.1, "centre_eV": -4.04, "lower_mark_eV": -6.3, "upper_mark_eV": -1.7}, "La 4f": {"electrons_per_atom": 0.2, "centre_eV": -2.95, "lower_mark_eV": -5.5, "upper_mark_eV": -0.9}, "Cu 3d": {"electrons_per_atom": 9.2, "centre_eV": -4.13, "lower_mark_eV": -6.0, "upper_mark_eV": -1.9}, "Ir 5d": {"electrons_per_atom": 6.7, "centre_eV": -3.37, "lower_mark_eV": -6.8, "upper_mark_eV": -0.3}, "O 2p": {"electrons_per_atom": 4.9, "centre_eV": -3.73, "lower_mark_eV": -6.4, "upper_mark_eV": -1.4}}, "states_at_the_fermi_level_per_eV_per_atom": 0.15, "mean_states_per_eV_per_atom_in_ranges_from_the_fermi_level": {"−1.5 to 0 eV": 0.4, "−0.3 to 0 eV": 0.4, "0 to 0.3 eV": 0.15, "0 to 1.5 eV": 0.1}, "shares_at_the_fermi_level_percent": {"Ir 5d": 58, "O 2p": 35, "La 5d": 3, "La 4f": 1, "Cu 3d": 1, "the rest": 3}, "states_at_the_fermi_level_per_eV_per_atom_of_its_element": {"La 5d": 0.023, "La 4f": 0.008, "Cu 3d": 0.013, "Ir 5d": 0.85, "O 2p": 0.085}}, "structure": {"cell": {"a": 7.67, "b": 7.641, "c": 8.551, "beta": 91.43}, "sites": [["La", "2e", 0.2143, 0.25, 0.2461], ["La", "2e", 0.2276, 0.25, 0.7991], ["La", "2e", 0.7185, 0.25, 0.7866], ["La", "2e", 0.7233, 0.25, 0.2412], ["Cu", "2a", 0, 0, 0], ["Cu", "2b", 0.5, 0, 0], ["Ir", "2c", 0, 0, 0.5], ["Ir", "2d", 0.5, 0, 0.5], ["O", "2e", 0.0776, 0.25, 0.5323], ["O", "2e", 0.4733, 0.25, 0.4304], ["O", "2e", 0.5389, 0.25, 0.0167], ["O", "2e", 0.9625, 0.25, 0.973], ["O", "4f", 0.0437, 0.5424, 0.7299], ["O", "4f", 0.2477, 0.5442, 0.4337], ["O", "4f", 0.2508, 0.0396, 0.0371], ["O", "4f", 0.4488, 0.0445, 0.7282]], "relaxed_in": "r²SCAN+U (U = 3 eV on Cu)", "starting_structure": "a guess, made by putting other elements into another crystal's structure, and relaxing or resizing it with learned potentials"}, "ground_state": {"method": "r²SCAN+U", "program": "our DFT code", "energy_above_hull_meV_per_atom": 18, "magnetic_order": "ferrimagnetic", "kind_of_order_is_decided_in_this_method": false}, "notes_on_the_results": {"notes": ["Within 1.5 eV of the Fermi level the density of states, per eV and atom and averaged over about 0.1 eV, is highest (0.63) at −0.45 eV. It stays above half of that from −1.18 to −0.08 eV. Within 1.5 eV of the Fermi level it is lowest (0.017) at +0.95 eV.", "The remaining notes are on the crystal's structure and ground state.", "The magnetic order is undecided, since the lowest states are too close to rank with confidence.", "In its magnetic order, a distortion shifts atoms by up to 0.03 Å, which is averaged out in the structure that is given.", "The electrons with a U may settle in several states, and this is the lowest that a search found in this cell.", "The crystal comes out as a metal with its U, which suits insulators: a U favours moments, and an order of charges or orbitals that would open a gap can be missed."]}, "run_times": {"this_property": ["Our DFT code, r²SCAN+U single point with density of states (40 atoms, 100 k-points, 648-point k-mesh for the density of states, spin-polarised): 18 min on 16 vCPUs (Intel Xeon)."]}}